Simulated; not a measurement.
{"title": "Diffusion of In through ordered Ti₂CN, as an interstitial", "series": ["Guests in ordered Ti₂CN, between the sites", "In in conducting nitrides, between the sites"], "method": "Plane-wave PAW DFT in our DFT code, in a neutral periodic cell of the ideal crystal, of fixed size, at 0 K, with no zero-point energy or spin–orbit coupling. The learned potential PET-OMat-S 1.0 proposed starting structures, and gives none of the values. r²SCAN relaxed them with quicker settings: a 2×2×2 k-mesh, a smearing of 0.2 eV, coarser grids, larger cores for a host's late metals, and plane waves that fade out around 390 eV. r²SCAN's energies are single points at those structures, on a 6×6×6 mesh (interpolated from a coarser one) with that cutoff at 510 eV and a search for lower electronic and magnetic states, and are extrapolated from a smearing of 0.1 eV to none. PBEsol, RPBE and optB86b-vdW gave single points on the coarse mesh, with spin only where r²SCAN has moments and with those structures stretched to each one's own lattice, and take r²SCAN's correction for the mesh.", "search": "The potential found 40 forms and tried 163 paths between them. r²SCAN then made 39 relaxations, screened the saddles that could matter by single points, and made 24 climbing-image elastic bands, from bent starts. No saddle's vibrations were calculated. The search lets the guest push out a host atom that stays near, but adds no other defect to the ideal crystal. This is diffusion through the perfect lattice, while in a real film grain boundaries are often much faster.", "definitions": "The migration barrier is the highest saddle of the lowest path found on which the guest can travel without end, over the defect's lowest form. The highest saddle over the guest's own element is the solution energy plus the barrier. The guest comes from body-centred tetragonal In. The host's formation energy takes its carbon from diamond. A relaxation volume is by how much the defect would swell the crystal at a fixed shape (which the bulk modulus also assumes), and directions are on the conventional cell's three axes.", "known_errors": "Interstitials' barriers in compounds haven't been checked against measurements. In tests, a final mesh 1.6 times as dense moved 9 barriers by 0.01 eV on average (0.4% of their size, and 0.03 eV at most), and 21 vacancies' formation energies by 0.03 eV on average (1.4% of their size, and 0.13 eV at most). Cells of twice the size moved 14 barriers by 0.09 eV on average (3.0% of their size, and 0.39 eV at most), and 12 vacancies' formation energies by 0.07 eV on average (2.3% of their size, and 0.29 eV at most). VASP in our DFT code's place moved 7 barriers by 0.01 eV on average (0.3% of their size, and 0.02 eV at most), and 4 vacancies' formation energies by 0.01 eV on average (0.3% of their size, and 0.02 eV at most). The search can miss a lower path or form. Of 53 routes that a test searched again, twice as hard and with other potentials, 4 ended with a saddle or a resting form over 0.1 eV lower, and 2 with one that much higher, by up to 23% of the barrier. ", "host": {"name": "ordered Ti₂CN", "structure": "rock salt with C and N in the γ-LiFeO₂ order, as a model of the random alloy", "space_group": "I4_1/amd (141)", "r²SCAN lattice constants, Å": [4.272, 4.272, 8.582], "r²SCAN bulk modulus, GPa": 280, "supercell": "128 sites, at least 12.08 Å from their images", "formation energy, eV per atom": {"r²SCAN": -1.54, "PBEsol": -1.47, "RPBE": -1.24, "optB86b-vdW": -1.49}, "r²SCAN mean Bader charges, e": {"Ti": 1.83, "C": -1.9, "N": -1.76}}, "values": {"migration barrier, eV": {"r²SCAN": 1.79, "PBEsol": 2.28, "RPBE": 1.99, "optB86b-vdW": 2.12}, "solution energy, eV": {"r²SCAN": 12.84, "PBEsol": 12.28, "RPBE": 12.06, "optB86b-vdW": 12.3}, "highest saddle over the guest's own element, eV": {"r²SCAN": 14.63, "PBEsol": 14.56, "RPBE": 14.05, "optB86b-vdW": 14.42}, "directions": "That barrier is for travel along [1 0 0] or any equivalent.", "migration barrier within the (0 0 1) plane or any equivalent, eV": {"r²SCAN": 1.98, "PBEsol": 2.47, "RPBE": 2.15, "optB86b-vdW": 2.32}, "migration barrier in all three dimensions, eV": {"r²SCAN": 2.18, "PBEsol": 2.7, "RPBE": 2.39, "optB86b-vdW": 2.53}, "with the guest never resting on a host atom's site": {"lowest such form over the lowest of all, eV": {"r²SCAN": 1.18, "PBEsol": 1.69, "RPBE": 1.43, "optB86b-vdW": 1.57}, "migration barrier from that form, eV": {"r²SCAN": 0.6, "PBEsol": 0.59, "RPBE": 0.56, "optB86b-vdW": 0.56}}, "agreement": "r²SCAN, PBEsol, RPBE and optB86b-vdW put the migration barrier from 1.79 to 2.28 eV, a spread of 27% of r²SCAN's value."}, "rates": {"about": "Each is log₁₀ of a rate in s⁻¹, as ν exp(−E/kT) with that functional's energy. ν is 3.2 THz, the frequency in a sine-shaped well of the limiting hop's r²SCAN height, length and mass. That leaves out the entropy and the number of equivalent hops, which can add two or more decades, and an error of 0.1 eV is 0.75 decades at 400 °C.", "one interstitial's passages over the highest saddle": {"100 °C": {"r²SCAN": -11.6, "PBEsol": -18.3, "RPBE": -14.3, "optB86b-vdW": -16.2}, "400 °C": {"r²SCAN": -0.9, "PBEsol": -4.6, "RPBE": -2.4, "optB86b-vdW": -3.4}, "800 °C": {"r²SCAN": 4.1, "PBEsol": 1.8, "RPBE": 3.2, "optB86b-vdW": 2.5}}}, "the lowest form, in r²SCAN": {"form": "The guest is on a site of N, 0.03 Å from its centre. An atom of N (2.1 Å from the guest) lies off the sites, 1.34 Å from an atom of C.", "guest's nearest atoms' distances, Å": {"N": [2.06], "Ti": [2.42, 2.43, 2.44, 2.47, 2.52, 2.52]}, "guest's Bader charge, e": 0.0, "guest's Bader volume, Å³": 15.8, "guest's moment, μB": 0.0, "relaxation volume, Å³": 28.8, "atoms around the guest (x y z from it, Å)": "N -1.41 1.42 -0.49; Ti -0.01 -2.42 0.00; Ti 2.43 0.01 0.03; Ti -0.01 0.02 2.44; Ti 0.01 0.00 -2.47; Ti -2.52 -0.10 0.08; Ti 0.13 2.52 0.04; C 2.13 -2.12 0.00; C -0.01 -2.13 -2.16; C 2.14 0.02 2.17; N -0.01 -2.13 2.18; C -2.17 -2.14 0.02; N 2.14 0.02 -2.18; N -0.02 2.17 2.16; C -2.17 0.02 2.16; C 2.16 2.18 0.01; C 0.06 2.21 -2.23; N -2.19 -0.05 -2.26; C -2.25 2.26 0.12"}, "the highest saddle, in r²SCAN": {"on a hop in which": "the guest moves 1.32 Å and an atom of Ti moves 1.23 Å", "guest's nearest atoms' distances, Å": {"N": [1.95, 2.49], "C": [1.99, 2.1], "Ti": [2.28, 2.35, 2.52]}, "guest's Bader charge, e": 0.95, "guest's Bader volume, Å³": 11.6, "guest's moment, μB": 0.0, "relaxation volume, Å³": 30.9, "atoms around the guest (x y z from it, Å)": "N -1.59 0.54 -1.01; C 0.98 0.50 1.66; C 0.95 -1.65 -0.88; Ti 1.60 0.68 -1.48; Ti -1.49 0.58 1.73; N -1.28 -1.63 1.39; Ti -1.41 -1.86 -0.94; Ti 1.01 -1.79 1.53; C 0.91 2.55 -0.83; Ti 0.90 2.58 1.32; Ti -1.29 2.63 -0.88; N -1.28 2.58 1.39; N 0.83 0.45 -3.17; Ti -1.32 0.47 -3.04; N 3.29 0.46 -0.74; Ti 3.07 0.48 1.44"}, "path": {"about": "Energies here are r²SCAN's with the quicker settings, over form A, which is the lowest with the final ones. These hops can be repeated without end, and each round advances the guest by 2.14 Å along [1 0 0] on average.", "forms": {"A": {"energy, eV": 0.0, "form": "The guest is on a site of N, 0.03 Å from its centre. An atom of N (2.1 Å from the guest) lies off the sites, 1.34 Å from an atom of C."}, "B": {"energy, eV": 1.07, "form": "The guest is on a site of Ti, 0.08 Å from its centre. Empty or shared site: Ti (3.1 Å from the guest). An atom of Ti (2.7 Å from the guest) lies off the sites, 1.86 Å from an atom of N. An atom of Ti (3.6 Å from the guest) lies off the sites, 1.85 Å from an atom of N."}, "C": {"energy, eV": 0.98, "form": "The guest is on a site of Ti, 0.04 Å from its centre. Empty or shared site: Ti (3.0 Å from the guest). An atom of Ti (2.7 Å from the guest) lies off the sites, 1.86 Å from an atom of N. An atom of Ti (3.7 Å from the guest) lies off the sites, 1.85 Å from an atom of N."}, "D": {"energy, eV": 1.17, "form": "The guest is on a site of Ti, 0.06 Å from its centre. Empty or shared site: Ti (3.1 Å from the guest). An atom of Ti (2.7 Å from the guest) lies off the sites, 1.85 Å from an atom of N. An atom of Ti (3.7 Å from the guest) lies off the sites, 1.86 Å from an atom of N."}, "E": {"energy, eV": 1.32, "form": "The guest is on a site of Ti, 0.62 Å from its centre. An atom of Ti (2.3 Å from the guest) lies off the sites, 1.89 Å from an atom of N."}, "F": {"energy, eV": 1.16, "form": "The guest lies off the sites, 1.79 Å from the nearest."}, "G": {"energy, eV": 1.31, "form": "The guest is on a site of Ti, 0.53 Å from its centre. Empty or shared site: Ti (3.6 Å from the guest). An atom of Ti (2.3 Å from the guest) lies off the sites, 1.85 Å from an atom of N. An atom of Ti (4.4 Å from the guest) lies off the sites, 1.86 Å from an atom of N."}}, "hops": [{"from": "B", "to": "C", "in which": "an atom of Ti moves 1.95 Å and an atom of Ti moves 1.06 Å", "top, eV": 1.57}, {"from": "C", "to": "D", "in which": "an atom of Ti moves 1.81 Å", "top, eV": 1.69}, {"from": "D", "to": "E", "in which": "an atom of Ti moves 1.35 Å", "top, eV": 1.76}, {"from": "E", "to": "F", "in which": "the guest moves 1.32 Å and an atom of Ti moves 1.23 Å", "top, eV": 1.78}, {"from": "F", "to": "E", "in which": "the guest moves 1.32 Å and an atom of Ti moves 1.23 Å", "top, eV": 1.78}, {"from": "E", "to": "G", "in which": "an atom of Ti moves 0.83 Å", "top, eV": 1.36}, {"from": "G", "to": "E", "in which": "an atom of Ti moves 0.83 Å", "top, eV": 1.36}, {"from": "E", "to": "D", "in which": "an atom of Ti moves 1.35 Å", "top, eV": 1.76}, {"from": "D", "to": "C", "in which": "an atom of Ti moves 1.81 Å", "top, eV": 1.69}, {"from": "C", "to": "B", "in which": "an atom of Ti moves 1.95 Å and an atom of Ti moves 1.06 Å", "top, eV": 1.57}]}, "run_times": ["r²SCAN relaxation of the perfect supercell, in our DFT code (128 atoms): 63 s on 16 vCPUs (AMD EPYC).", "r²SCAN single points at the full cutoff, on the fine mesh with a search for lower electronic states, and on the coarse mesh, in our DFT code (128 atoms): 909 s on 16 vCPUs (AMD EPYC).", "single points in PBEsol, RPBE, optB86b-vdW, in our DFT code (128 atoms): 143 s on 8 vCPUs (AMD EPYC).", "relaxations of a reference crystal or molecule in each functional, in our DFT code, 10 runs (2 to 8 atoms): 5 to 119 s each on 8 vCPUs (AMD EPYC).", "a search for forms and paths with the learned potential PET-OMat-S 1.0, which only proposes structures (129 atoms): 2,724 s on 8 vCPUs (AMD EPYC).", "a stretch of the search for the lowest path, which is many r²SCAN relaxations and elastic bands, in our DFT code (129 atoms): 698 s on one H100.", "r²SCAN single points at the full cutoff, on the fine mesh with a search for lower electronic states, and on the coarse mesh, in our DFT code, 7 runs (129 atoms): 39 to 63 s each on one H100.", "single points in PBEsol, RPBE, optB86b-vdW, in our DFT code (129 atoms): 38 s on one H100."]}